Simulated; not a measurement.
{"formula": "Y8Sn5P", "space_group": "I-4", "property": "magnetic ground state among collinear orders", "method": {"name": "r²SCAN", "program": "dft", "known_error": "On metals with no moment on V to Ni or in an f shell in our tests, it told rightly whether a magnet has a net moment or is an antiferromagnet in 4 of 7, gave moments to 7 of 18 that have no magnetic order, and made weak magnets' moments several times too large. Its competing phases and elements may have used any of our builds. Put on one zero, their energies agreed within 0.13 meV per atom in nine of ten, but about one magnetic run in fifty ended in another state."}, "notes": ["The moments are spins alone, and a site's is that within a sphere whose radius is about 0.4 of its atom's shortest bond.", "A label such as Y1 counts that element's sites, in the structure's order.", "The values with spin–orbit coupling rest on a further run, with no atom moved and the spins started along c. All the others leave it out.", "The polarisation is averaged over about 0.1 eV.", "This is the lowest state found from two collinear starts."], "caution": "Some of these results are doubtful; see the notes after them.", "structure": {"cell": {"a": 9.123, "c": 9.291}, "sites": [["Y", "8g", 0.0726, 0.3213, 0.9461], ["Y", "8g", 0.0667, 0.1958, 0.3011], ["Sn", "2a", 0, 0, 0], ["Sn", "8g", 0.1218, 0.249, 0.625], ["P", "2c", 0, 0.5, 0.25]], "relaxed_in": "r²SCAN", "starting_structure": "a guess, made by putting other elements into a known structure and scaling its cell"}, "values": {"magnetic_order": "ferromagnetic", "kind_of_order_is_decided_in_this_method": false, "net_moment_μB_per_formula_unit": 0.82, "magnetisation_T": 0.025, "site_moments_μB": {"Y1": 0.05, "Y2": 0.05}, "spin_polarisation_at_fermi_level_percent": 54, "with_spin_orbit": {"net_spin_moment_μB_per_formula_unit": 0.79}, "without_it_on_the_same_k_points": {"net_spin_moment_μB_per_formula_unit": 0.79}}, "ground_state": {"method": "r²SCAN", "program": "dft", "energy_above_hull_meV_per_atom": 77}, "notes_on_the_results": {"notes": ["The magnetic order is undecided, since no order with opposed spins was tried. The values are for parallel spins. DFT often gives a metal weak moments that the real one lacks, so this one's may not be real."]}}